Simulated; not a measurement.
{"series": "Co clusters on Ru(0001), with a full layer of H in fcc hollows", "what_changes": "the number of atoms", "about": "These values are gathered from the members' own records, and the series may have further members that aren't given here. A pair of members is compared in the methods that have both. The methods disagree on it if two put it in opposite orders, each by more than any stated margin, and it's otherwise too close to tell if one is within that margin. Signs are counted likewise. A percentage is null where the mean size is within the margin. Agreement between methods doesn't show that they're right.", "quantities": [{"quantity": "energy per atom over the bulk metal, in eV", "methods_and_checks": ["Slab DFT in our DFT code, on the lowest flat and heaped clusters that a search with learned potentials and DFT found. Each semilocal method relaxed those, and any hybrid's or VASP's values are single points. A positive binding is a gain. One that breaks or much stretches a bond of the slab counts as reacted, and is used only where no other was found, or where most clusters react. A cluster is heaped if an atom sits on top of others, or stands over 1.2 Å above one and clearly further from the slab, so an upright one counts. Any other is called flat, and can be tilted, puckered or even three-dimensional. Either may be a saddle. This method missed our own marks against measurements. In r²SCAN+rVV10, dimers' binding on metals had a median error of 47% (0.09 eV; always guessing the measured median gives 34%), too strong in 6 of 14, with the right sign in 10 of 11 changes over 0.1 eV. Lone atoms' binding, nearly all on metals, had a median error of 26% (0.53 eV; always guessing the measured median gives 15%), too strong in 21 of 26, with the right sign in 48 of 62 changes over 0.1 eV. Whether the flat cluster of six is the lower gave the observed wetting in 50 of 59 pairs, and wrongly said 'wets' in 9 and 'does not wet' in 0, while guessing that metals alone are wetted gets 50. No nitride, silica or passivated face was among these. The search can miss a form's lowest cluster, and the slab, its mesh or a sheet's cell can be too small. A search of twice the effort from another seed, on 25 random pairs whose surface mostly stays intact, ended over 0.1 eV lower for 8 of 129 structures and as much higher for 1 (by at most 1.2 eV, or 11% of that one's binding against free atoms). It found 6 forms that the first hadn't, and missed 3. With a denser mesh (and a metal one layer thicker) or a wider sheet, the binding per atom of 12 clusters of four against free atoms moved by at most 0.09 eV (2%). Heaped less flat moved by at most 0.11 eV (10% of its mean size), but for one case whose new search missed the lowest heap, by 2.0 eV."], "members": [{"member": "2 atoms", "note": "The surface reacts, and a lower structure may well have been missed.", "r²SCAN+rVV10": 1.08, "RPBE": 1.12}, {"member": "3 atoms", "note": "The surface reacts, and a lower structure may well have been missed.", "r²SCAN+rVV10": 0.95, "RPBE": 1.0}], "agreement": {"margin": 0.04, "RPBE against r²SCAN+rVV10": {"on_each_member's_sign": {"agree": 2, "disagree": 0}, "on_each_pair's_order": {"agree": 1, "disagree": 0}, "mean_difference": 0.045, "mean_absolute_difference_as_percent_of_the_mean_size": 4.4, "mean_absolute_difference_in_changes_between_members_as_percent_of_their_mean_size": 7.7}}}]}